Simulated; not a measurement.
{"property": "nucleation of a metal on a surface: a small cluster, flat against heaped", "metal": "Ir", "atoms": 2, "substrate": "α-cristobalite SiO₂(101) with 4.9 single silanols per nm²", "series": ["Ir clusters on α-cristobalite SiO₂(101) with 4.9 single silanols per nm², by the number of atoms", "Clusters of 2 atoms on α-cristobalite SiO₂(101) with 4.9 single silanols per nm², by the metal", "Clusters of 2 Ir atoms, by the substrate"], "slab": "The slab was cut from the bulk crystal, with two sheets of tetrahedra. Its lowest layers are held at the bulk's places, and their cut bonds are capped with H. Its top was annealed with the learned potential PET-MAD-S 1.6, and r²SCAN+rVV10 then chose among several forms. Its cell has 112 atoms.", "method": "Plane-wave PAW DFT, with a dipole correction, a 2×2 k-mesh and 0.03 eV of Gaussian smearing, from which the energies are extrapolated to none. r²SCAN+rVV10 (cutoff 570 eV) chose the structures. PBEsol (510 eV) and rev-vdW-DF2 (510 eV) relaxed those again wherever they give a value, with no wider search. All are on r²SCAN+rVV10's lattice. HSE06+D3(BJ) (510 eV) gives single points on r²SCAN+rVV10's structures. In the DFT code each final energy had a search for lower electronic states with collinear spins, which doesn't try every magnetic order. There is no spin–orbit, zero-point or thermal term, and no vibrations were calculated. The free atom is in each method's lowest state, which needn't be the real atom's.", "search": "The learned potentials PET-MAD-S v1.6.0 and PET-OMat-S v1.0.0 (with D3) and a third one relaxed 350 random, grown and altered starts, and any that split or came within 4.3 Å of its periodic image was dropped. r²SCAN+rVV10 at 450 eV on a 1×1 k-mesh shifted off Γ began to relax 20 of their low structures, and went on with 8, of which 3 had the full settings. A potential also chose some of the relaxations' steps, but every structure here ends on DFT's own forces (at most 0.06 eV/Å, or 0.08 in the other relaxed methods).", "definitions": "A cluster is heaped if an atom sits on top of others, or stands over 1.2 Å above one and clearly further from the slab, so an upright one counts. Any other is called flat, and can be tilted, puckered or even three-dimensional. Either may be a saddle. One under which a bond of the slab has parted counts apart, as reacted. Reactions, alloying and defects weren't searched for. But for their difference, the energies are of the lower of flat and heaped, and a positive binding is a gain.", "known_errors": "This method missed our own marks against measurements. In r²SCAN+rVV10, dimers' binding on metals had a median error of 47% (0.09 eV; always guessing the measured median gives 34%), too strong in 6 of 14, with the right sign in 10 of 11 changes over 0.1 eV. Lone atoms' binding, nearly all on metals, had a median error of 26% (0.53 eV; always guessing the measured median gives 15%), too strong in 21 of 26, with the right sign in 48 of 62 changes over 0.1 eV. Whether the flat cluster of six is the lower gave the observed wetting in 50 of 59 pairs, and wrongly said 'wets' in 9 and 'does not wet' in 0, while guessing that metals alone are wetted gets 50. No nitride, silica or passivated face was among these. A search of twice the effort from another seed, on 25 random pairs of this sort, ended over 0.1 eV lower for 8 of 129 structures and as much higher for 1 (by at most 1.2 eV, or 11% of that one's binding against free atoms). It found 6 forms that the first hadn't, and missed 3. With a denser mesh (and a metal one layer thicker) or a wider sheet, the binding per atom of 12 clusters of four against free atoms moved by at most 0.09 eV (2%). Heaped less flat moved by at most 0.11 eV (10% of its mean size), but for one case whose new search missed the lowest heap, by 2.0 eV.", "doubts": ["Some of these results are doubtful; see the notes after them."], "note": "Its flat form's atoms differ in height by 0.9 Å, so that form isn't a level layer.", "energies_eV": {"heaped less flat, for the whole cluster (positive if flat is lower)": {"r²SCAN+rVV10": -0.26, "rev-vdW-DF2": -0.27, "HSE06+D3(BJ)": -0.25}, "binding per atom, against lone adatoms": {"r²SCAN+rVV10": 1.54, "PBEsol": 1.28, "rev-vdW-DF2": 1.56, "HSE06+D3(BJ)": 1.43}, "binding of the last atom, against a lone adatom": {"r²SCAN+rVV10": 3.07, "PBEsol": 2.57, "rev-vdW-DF2": 3.12, "HSE06+D3(BJ)": 2.85}, "energy per atom over the bulk metal": {"r²SCAN+rVV10": 4.73, "PBEsol": 4.98, "rev-vdW-DF2": 4.62}, "binding per atom, against free atoms": {"r²SCAN+rVV10": 2.85, "PBEsol": 3.39, "rev-vdW-DF2": 3.08, "HSE06+D3(BJ)": 2.52}}, "agreement_on_the_sign": {"heaped less flat, for the whole cluster (positive if flat is lower)": "all 3 methods agree", "binding per atom, against lone adatoms": "all 4 methods agree"}, "changes_of_form": ["In PBEsol the flat cluster became heaped."], "reacted_over_the_lowest_intact_in_r²SCAN+rVV10_eV": -0.94, "structures_in_r²SCAN+rVV10": {"surface_cell_ang": [[12.86, 0.0], [-2.05, 12.69]], "flat": {"shape": "a line", "raised_atoms": 0, "distances_between_neighbours_ang": [2.24], "each_atom's_nearest_in_the_slab_ang": ["H 2.18, O 2.22", "H 2.90"], "heights_over_the_clean_slab's_highest_atom_but_H_ang": [1.01, 1.95], "largest_move_of_a_slab_atom_but_H_ang": 0.41, "bader_charge_e": 0.04, "atoms'_Hirshfeld_moments_muB": [1.7, 2.2], "moment_of_the_cell_muB": 4.0, "highest_filled_and_lowest_empty_level_on_the_mesh_from_the_vacuum_eV": [-4.62, -3.68], "binding_within_the_cluster_lifted_off_and_frozen_eV": 4.07, "binding_of_that_frozen_cluster_to_the_slab_eV": 1.37, "distance_to_its_periodic_image_ang": 11.5, "atoms_from_its_middle_ang": ["Ir 0.74 0.69 -0.47", "Ir -0.74 -0.69 0.47"], "nearest_slab_atoms_ang": ["H -1.07 1.62 -1.25", "O 2.03 2.26 -1.38", "H 2.77 2.49 -0.81", "O 2.18 -1.25 -1.77", "O -1.74 2.04 -1.88", "H 3.08 -1.23 -1.42"]}, "heaped": {"shape": "a line", "raised_atoms": 1, "distances_between_neighbours_ang": [2.24], "each_atom's_nearest_in_the_slab_ang": ["H 2.26", "O 2.18, H 2.34"], "heights_over_the_clean_slab's_highest_atom_but_H_ang": [2.26, 0.95], "largest_move_of_a_slab_atom_but_H_ang": 0.43, "bader_charge_e": 0.07, "atoms'_Hirshfeld_moments_muB": [2.1, 1.8], "moment_of_the_cell_muB": 4.0, "highest_filled_and_lowest_empty_level_on_the_mesh_from_the_vacuum_eV": [-5.2, -4.19], "binding_within_the_cluster_lifted_off_and_frozen_eV": 4.08, "binding_of_that_frozen_cluster_to_the_slab_eV": 1.63, "distance_to_its_periodic_image_ang": 11.3, "atoms_from_its_middle_ang": ["Ir -0.82 0.39 0.66", "Ir 0.82 -0.39 -0.66"], "nearest_slab_atoms_ang": ["O 2.42 -1.22 -1.88", "H -1.29 1.65 -1.16", "H 1.58 1.76 -1.20", "H 3.34 -1.05 -1.61", "O -0.76 0.03 -3.42", "O -1.48 2.19 -1.97", "O 2.20 2.49 -1.44", "Si 2.16 -1.80 -3.42"]}, "reacted": {"shape": "a line", "distances_between_neighbours_ang": [2.26], "each_atom's_nearest_in_the_slab_ang": ["O 2.03, O 2.19, O 2.26", "H 1.56, O 2.27"], "heights_over_the_clean_slab's_highest_atom_but_H_ang": [-0.09, 1.64], "slab_bonds_parted": {"H–O": 1}, "largest_move_of_a_slab_atom_but_H_ang": 0.78, "bader_charge_e": 0.62, "atoms'_Hirshfeld_moments_muB": [0.8, 1.1], "moment_of_the_cell_muB": 2.0, "highest_filled_and_lowest_empty_level_on_the_mesh_from_the_vacuum_eV": [-4.66, -3.51], "distance_to_its_periodic_image_ang": 11.8, "atoms_from_its_middle_ang": ["Ir -0.62 -0.39 -0.86", "Ir 0.62 0.39 0.86"], "nearest_slab_atoms_ang": ["H 0.13 -0.67 1.91", "O -2.14 0.94 -1.04", "O 0.82 -2.04 -1.00", "O -1.73 -0.83 -2.78", "O 1.42 2.02 -0.50", "H 1.50 -1.67 -0.40", "Si -2.55 0.61 -2.54", "H 2.20 2.43 -0.10", "Si 1.07 -2.55 -2.55", "Si -1.89 -2.41 -3.14"]}}, "states_in_HSE06+D3(BJ)": {"flat": {"moment_of_the_cell_muB": 4.0, "highest_filled_and_lowest_empty_level_on_the_mesh_from_the_vacuum_eV": [-5.01, -3.0]}, "heaped": {"moment_of_the_cell_muB": 4.0, "highest_filled_and_lowest_empty_level_on_the_mesh_from_the_vacuum_eV": [-5.65, -3.52]}, "clean slab": {"band_edges_from_the_vacuum_on_a_2x2_mesh_through_Gamma_eV": [-9.17, -1.4]}, "D3's_part_of_heaped_less_flat_which_can_jump_with_coordination_eV": 0.04}, "lone_adatom": {"binding_against_the_free_atom_eV": {"r²SCAN+rVV10": 1.31, "PBEsol": 2.11, "rev-vdW-DF2": 1.53, "HSE06+D3(BJ)": 1.09}, "in_r²SCAN+rVV10": {"each_atom's_nearest_in_the_slab_ang": ["H 2.03, O 2.08, O 2.15"], "heights_over_the_clean_slab's_highest_atom_but_H_ang": [-0.08], "largest_move_of_a_slab_atom_but_H_ang": 0.75, "bader_charge_e": 0.01, "atoms'_Hirshfeld_moments_muB": [0.9], "moment_of_the_cell_muB": 1.0, "highest_filled_and_lowest_empty_level_on_the_mesh_from_the_vacuum_eV": [-4.35, -3.08]}}, "free_atom's_unpaired_electrons": {"r²SCAN+rVV10": 3.0, "PBEsol": 3.0, "rev-vdW-DF2": 3.0, "HSE06+D3(BJ)": 3.0}, "bulk_metal_cohesive_energy_eV": {"r²SCAN+rVV10": 7.58, "PBEsol": 8.38, "rev-vdW-DF2": 7.71}, "clean_slab_in_r²SCAN+rVV10": {"band_edges_from_the_vacuum_on_a_2x2_mesh_through_Gamma_eV": [-8.31, -1.59]}, "notes_on_the_results": {"doubts": ["Under the lone adatom, a slab atom over 4.5 Å away moved by 1.3 Å, so its energy may include a change of the surface itself.", "With 1 and 2 Ir a reacted structure lies lower in r²SCAN+rVV10, so the intact ones that the energies use are only metastable."]}, "run_times": ["relaxations with a learned potential, and not DFT, 6 runs (113 to 114 atoms): 1 to 21 s each on one shared H100.", "search for a cluster's structures on the learned potential PET-MAD-S v1.6.0, 2 runs (113 to 114 atoms): 291 to 962 s each on 8 vCPUs (AMD EPYC, Intel Xeon).", "search for a cluster's structures on the learned potential PET-OMat-S v1.0.0, 2 runs (113 to 114 atoms): 730 to 1,728 s each on 8 vCPUs (AMD EPYC).", "r²SCAN+rVV10 points of a first look at a cluster, in the DFT code, 19 runs (113 to 114 atoms): 173 to 598 s each on 8 vCPUs (AMD EPYC).", "r²SCAN+rVV10 points of a first look at a cluster (first steps chosen on PET-MAD-S v1.6.0, corrected to them), in the DFT code, 8 runs (113 to 114 atoms): 210 to 472 s each on 8 vCPUs (AMD EPYC).", "r²SCAN+rVV10 points of a first look at a cluster (first steps chosen on PET-OMat-S v1.0.0, corrected to them), in the DFT code, 5 runs (113 to 114 atoms): 174 to 387 s each on 8 vCPUs (AMD EPYC).", "r²SCAN+rVV10 points that relax a cluster, in the DFT code, 5 runs (113 to 114 atoms): 266 to 400 s each on 8 vCPUs (AMD EPYC).", "r²SCAN+rVV10 points that relax a cluster (first steps chosen on PET-MAD-S v1.6.0, corrected to them), in the DFT code, 5 runs (113 to 114 atoms): 80 to 903 s each on 8 vCPUs (AMD EPYC).", "r²SCAN+rVV10 points that relax a cluster (first steps chosen on PET-OMat-S v1.0.0, corrected to them), in the DFT code, 2 runs (113 to 114 atoms): 260 to 2,102 s each on 8 vCPUs (AMD EPYC).", "r²SCAN+rVV10 points that relax a cluster, with the search for lower states, in the DFT code, 3 runs (113 to 114 atoms): 447 to 782 s each on 16 vCPUs (AMD EPYC).", "r²SCAN+rVV10 points that relax a cluster, with the search for lower states (first steps chosen on PET-MAD-S v1.6.0, corrected to them), in the DFT code, 2 runs (113 to 114 atoms): 304 to 479 s each on 16 vCPUs (AMD EPYC).", "PBEsol points that relax a cluster, with the search for lower states, in the DFT code, 3 runs (113 to 114 atoms): 399 to 871 s each on 16 vCPUs (AMD EPYC).", "rev-vdW-DF2 points that relax a cluster, with the search for lower states, in the DFT code, 3 runs (113 to 114 atoms): 381 to 967 s each on 16 vCPUs (AMD EPYC).", "HSE06+D3(BJ) single point of a cluster on its slab, with the search for lower states, in the DFT code, 3 runs (113 to 114 atoms): 54 to 168 s each on one H200.", "r²SCAN+rVV10 single points of a cluster lifted off its slab, with the search for lower states, in the DFT code, 2 runs (2 atoms): 181 to 202 s each on 8 vCPUs (AMD EPYC).", "r²SCAN+rVV10 relaxation of a clean slab (112 atoms): 195 s on 16 vCPUs (AMD EPYC).", "test of whether clusters break a slab's bonds, on the learned potential PET-MAD-S v1.6.0 (116 atoms): 533 s on 4 vCPUs (AMD EPYC).", "test of whether clusters break a slab's bonds, on the learned potential PET-OMat-S v1.0.0 (116 atoms): 516 s on 4 vCPUs (AMD EPYC).", "drawing of a cluster's random starts, 14 runs (113 to 118 atoms): 1 to 3 s each on 4 vCPUs (AMD EPYC).", "r²SCAN+rVV10 points that relax a cluster, with the search for lower states (first steps chosen on PET-OMat-S v1.0.0, corrected to them), in the DFT code (113 atoms): 968 s on 16 vCPUs (Intel Xeon).", "PBEsol relaxation of a clean slab, 2 runs (112 atoms): 44 to 84 s each on 16 vCPUs (AMD EPYC).", "rev-vdW-DF2 relaxation of a clean slab, 2 runs (112 atoms): 49 to 113 s each on 16 vCPUs (AMD EPYC).", "r²SCAN+rVV10 single point of a clean slab, with the search for lower states, in the DFT code (112 atoms): 94 s on 16 vCPUs (AMD EPYC).", "r²SCAN+rVV10 states of a free atom in the DFT code (1 atoms): 242 s on 8 vCPUs (AMD EPYC).", "r²SCAN+rVV10 relaxation of a bulk metal in the DFT code (1 atoms): 12 s on 8 vCPUs (AMD EPYC).", "r²SCAN+rVV10 single point of a clean slab, for its band edges, in the DFT code (112 atoms): 8 s on one H200.", "PBEsol single point of a clean slab, with the search for lower states, in the DFT code (112 atoms): 57 s on 16 vCPUs (AMD EPYC).", "PBEsol states of a free atom in the DFT code (1 atoms): 33 s on 8 vCPUs (AMD EPYC).", "PBEsol relaxation of a bulk metal in the DFT code (1 atoms): 8 s on 8 vCPUs (AMD EPYC).", "rev-vdW-DF2 single point of a clean slab, with the search for lower states, in the DFT code (112 atoms): 94 s on 16 vCPUs (AMD EPYC).", "rev-vdW-DF2 states of a free atom in the DFT code (1 atoms): 81 s on 8 vCPUs (AMD EPYC).", "rev-vdW-DF2 relaxation of a bulk metal in the DFT code (1 atoms): 10 s on 8 vCPUs (AMD EPYC).", "HSE06+D3(BJ) single point of a clean slab, with the search for lower states, in the DFT code (112 atoms): 38 s on one H200.", "HSE06+D3(BJ) states of a free atom in the DFT code (1 atoms): 86 s on 8 vCPUs (AMD EPYC).", "HSE06+D3(BJ) single point of a clean slab, for its band edges, in the DFT code (112 atoms): 12 s on one H200."]}